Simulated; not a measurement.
{"formula": "TaNbGe", "space_group": "Pnma", "property": "Bader charges", "method": {"name": "r²SCAN, with Bader's analysis of the density", "program": "our DFT code", "known_error": "In our tests on over 100 crystals, our DFT code's and VASP's mean charges of an element differed by 0.01 e in the median, and by about 0.3 e at most, in perchlorates, where our DFT code's match a calculation with all the electrons."}, "notes": ["A Bader charge is not an oxidation state: in a salt it's usually smaller, and in an alloy it also counts how the atoms share the space.", "Our own script averages the atoms' charges, and gives any maximum of the density on a bond between two like atoms of a non-metal or metalloid to those atoms.", "Electrons between the atoms, as in an electride, count as an atom's unless the density has a maximum there.", "The values leave out spin–orbit coupling."], "values": {"mean_charges_e": {"Ta": 0.52, "Nb": 0.83, "Ge": -1.35}, "mean_basin_volumes_Å3": {"Ta": 16.4, "Nb": 16.1, "Ge": 18.6}}, "structure": {"cell": {"a": 6.799, "b": 3.543, "c": 8.478}, "sites": [["Ta", "4c", 0.1383, 0.25, 0.0633], ["Nb", "4c", 0.0467, 0.25, 0.6725], ["Ge", "4c", 0.2464, 0.25, 0.3603]], "relaxed_in": "r²SCAN", "starting_structure": "a guess, made by putting other elements into another crystal's structure, and relaxing or resizing it with learned potentials"}, "ground_state": {"method": "r²SCAN", "program": "our DFT code", "energy_above_hull_meV_per_atom": 0, "magnetic_order": "none"}, "run_times": {"this_property": ["Our DFT code, r²SCAN single point with Bader charges (12 atoms, 400 k-points): 66 s on 4 vCPUs (AMD EPYC)."]}}